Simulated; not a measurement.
{"formula": "Pt5AlSn", "space_group": "P4/mmm", "property": "Bader charges", "method": {"name": "r²SCAN, with Bader's analysis of the density", "program": "our DFT code", "known_error": "In our tests on over 100 crystals, our DFT code's and VASP's mean charges of an element differed by 0.01 e in the median, and by about 0.3 e at most, in perchlorates, where our DFT code's match a calculation with all the electrons."}, "notes": ["A Bader charge is not an oxidation state: in a salt it's usually smaller, and in an alloy it also counts how the atoms share the space.", "Our own script averages the atoms' charges, and gives any maximum of the density on a bond between two like atoms of a non-metal or metalloid to those atoms.", "Electrons between the atoms, as in an electride, count as an atom's unless the density has a maximum there.", "The values leave out spin–orbit coupling."], "structure": {"cell": {"a": 3.93, "c": 7.573}, "sites": [["Pt", "1a", 0, 0, 0], ["Pt", "4i", 0, 0.5, 0.2506], ["Al", "1c", 0.5, 0.5, 0], ["Sn", "1b", 0, 0, 0.5]], "relaxed_in": "r²SCAN", "starting_structure": "a guess, made by putting other elements into a known structure and scaling its cell"}, "values": {"mean_charges_e": {"Pt": -0.64, "Al": 2.21, "Sn": 1.01}, "mean_basin_volumes_Å3": {"Pt": 19.2, "Al": 5.0, "Sn": 16.1}}, "ground_state": {"method": "r²SCAN", "program": "our DFT code", "energy_above_hull_meV_per_atom": 44, "magnetic_order": "none"}, "run_times": {"this_property": ["Our DFT code, r²SCAN single point with Bader charges (7 atoms, 810 k-points): 20 s on 4 vCPUs (AMD EPYC)."]}}